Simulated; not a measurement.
{"material": "I4/mcm Ta₅Si₃(101) on C2/c Ta₂O₅(100)", "family": "metals on semiconductors and insulators", "design": {"substrate": "Ta2O5", "film": "Ta5Si3", "fit": 1}, "method": "One abrupt interface between two stoichiometric slabs in vacuum, at 0 K, with the film strained to the substrate. Indices are on the axes of each space group's standard setting. Each crystal was relaxed beforehand in r²SCAN+rVV10 in VASP. The learned potential PET-MAD ranked its faces and endings, and with D3 chose the arrangement, and but for magnetic metals and some other magnets set the film's thinning and inner displacements and each slab's far face, which DFT holds as they are. r²SCAN+rVV10 in our DFT code (PAW, 480 eV, dipole correction) relaxed up to 6 Å on each side of the interface, and the same atoms of each slab alone, for up to three pairs of endings. The values are those of the pair with the highest work of separation less the cost of its two cuts, which is the potential's less what the bare slabs gain in DFT. Band edges are those of the unstrained bulk crystals in HSE06, plus any spin–orbit shift from r²SCAN in VASP, lined up by the atoms' potentials in each slab's middle, and followed to the interface along any field there.", "check_against_measurements": {"summary": "The barriers were compared with published measurements on 249 pairs, whatever face was measured and with a pair's two barriers related by its measured gap, and were 0.45 eV off for electrons and 0.53 for holes (root mean square), with the largest misses on wide gaps. Their differences between two substrates under one metal beat predicting none, though for electrons only narrowly without the gaps of over 5 eV, but those between two metals on one substrate didn't: they were 0.44 eV off against 0.38, though 70% of those measured at 0.2 eV or more had the right sign. The works were compared with those of 62 pairs, mostly from liquid drops on ceramics or glass and then raised by 28% (the median by which the solid metals' calculated surface energies exceed their liquids' measured surface tensions), and were 0.76 J/m² too high on average, most of all on nitrides, SiC and diamond, and their differences were worse than predicting none (1.04 against 0.54 J/m²). The dipole is unchecked. Where two metals' barriers were calculated to differ by 0.65 eV or more, the measured difference was typically a third of that, so a ranking of metals is the calculation's, and may not hold in real contacts. The 25 electron barriers that were calculated at 0.6 eV or less, with 1.5 eV or more for holes, were 0.5 eV too low on average. About a fifth of the library was added after this comparison: most of its magnets, ordered alloys and semimetals, every crystal of over 24 atoms, and those with Pr, Nd or a noble gas. Eleven electron barriers with those metals, seven of them Cr's, were then 0.77 eV off, or 0.43 without Cr on BN, which was 2.2 eV too low. Three more were stopped unfinished.", "properties": {"electron barrier": {"bar": "missed, with an error in a change of substrate of 0.63 eV, against a bar of 0.40 and 1.31 for predicting no change", "least_change_taken_as_resolved": "0.65 eV"}, "hole barrier": {"bar": "missed, with an error in a change of substrate of 0.80 eV, against a bar of 0.40 and 1.71 for predicting no change", "least_change_taken_as_resolved": "0.8 eV"}}, "failed": {"a barrier's change between two metals on one substrate": "an error of 0.44 eV, against a bar of 0.40 and 0.38 for predicting no change", "work of separation": "an error in a change of 1.04 J/m², against a bar of 0.45 and 0.54 for predicting no change"}}, "known_limit": "Against measurements of liquid metals on crystals with a gap, this method's works of separation did worse than predicting no change. They are those of ideal, clean faces, and can be many times the measured ones, above all on diamond, SiC and nitrides. Our DFT code often warns that a k-mesh, which is shifted off Γ, lacks the crystal's symmetry. For 107 bulk crystals with that warning, the HSE06 gaps were within 0.1 eV of VASP's. Its effect on the slabs is untested.", "warnings": ["This is the B form of Ta₂O₅, which is made under pressure, and not the form of usual films.", "Nothing tests how far the two crystals would react in time, or whether this interface could be grown. Other faces, endings or oxygen contents can give very different values."], "caution": "Some of these results are doubtful; see the notes after them.", "substrate": {"formula": "Ta2O5", "space_group": "C2/c", "lattice_lengths_A": [12.798, 4.838, 5.511], "face": "(100)", "cells_in_the_ending": 1, "outer_planes_before_relaxing": "O₂, Ta₂ at 0.8 Å, O₂ at 1.2 Å, O₂ at 2.5 Å", "on_the_relaxed_bare_face": "each element's outermost atom lies at a depth of 0.0 Å for O and 0.8 Å for Ta", "hse06_gap_eV": 4.69, "r2scan_rvv10_gap_without_spin_orbit_coupling_eV": 3.68, "spin_orbit_coupling_included": true, "bare_ionisation_energy_eV": 8.92, "bare_electron_affinity_eV": 4.23}, "film": {"formula": "Ta5Si3", "space_group": "I4/mcm", "lattice_lengths_A": [9.935, 9.935, 5.081], "face": "(101)", "cells_in_the_ending": 1, "outer_planes_before_relaxing": "Ta, Ta at 0.7 Å, TaSi at 1.2 Å, Ta₂Si at 1.5 Å", "on_the_relaxed_bare_face": "each element's outermost atom lies at a depth of 0.0 Å for Ta and 0.8 Å for Si", "note": "The lattice lengths are the unstrained crystal's, and the bare levels the strained film's.", "bare_work_function_eV": 3.92}, "fit": "1 cell of Ta₅Si₃(101) on 2 of Ta₂O₅(100), with [11-1] along [011], in 53.3 Å² and 132 atoms; the film is strained by −1.2% and −2.6% in the plane and +1.6% along its normal", "values": {"electron_barrier_eV": 0.73, "hole_barrier_eV": 3.96, "work_of_separation_J_per_m2": 2.28, "shortest_distance_across_A": 2.06, "interface_dipole_eV": -1.04}, "standard_errors": {"work_of_separation_J_per_m2": 0.12, "electron_barrier_eV": 0.07, "hole_barrier_eV": 0.07, "interface_dipole_eV": 0.19}, "definitions": {"electron_barrier_eV": "The substrate's conduction edge less the Fermi level.", "hole_barrier_eV": "The Fermi level less the substrate's valence edge.", "work_of_separation_J_per_m2": "The energy to part the interface into two relaxed slabs, with the film still strained.", "shortest_distance_across_A": "The shortest distance between an atom of the substrate and one of the film.", "interface_dipole_eV": "How far joining raises the film's levels against the substrate's, from where a common vacuum level puts them.", "standard_errors": "Rough allowances for tied endings, a field in a slab, charge in r²SCAN's bands or a semimetal's gap on the k-mesh. They aren't statistical, and leave out the method's own error."}, "search": ["the learned potential PET-MAD, with D3's dispersion, relaxed 48 placings of 3 pairs of endings, and has a work of separation of 2.41 J/m² for this one", "Ta₂O₅ ends, before relaxing and in one cell of its face, in O₂, Ta₂ at 0.8 Å, O₂ at 1.2 Å, O₂ at 2.5 Å", "Ta₅Si₃ ends, before relaxing and in one cell of its face, in Ta, Ta at 0.7 Å, TaSi at 1.2 Å, Ta₂Si at 1.5 Å"], "other_endings": ["in the same DFT with Ta₅Si₃ ending in Ta, TaSi at 0.5 Å, Ta₂Si at 0.8 Å, Si at 1.2 Å, which ranks 0.04 J/m² behind: electron barrier 0.59 eV, hole barrier 4.10 eV, dipole −0.66 eV and work of separation 2.04 J/m², with a bare work function of 4.16 eV for Ta₅Si₃ and Ta–O nearest across (its joined cell's furthest atom, of O, moved 0.59 Å)", "in the same DFT with Ta₅Si₃ ending in TaSi, Ta₂Si at 0.4 Å, Si at 0.8 Å, Ta at 1.2 Å, which ranks 0.41 J/m² behind: electron barrier 0.37 eV, hole barrier 4.31 eV, dipole −0.40 eV and work of separation 1.86 J/m², with a bare work function of 4.20 eV for Ta₅Si₃ and Si–O nearest across (its joined cell's furthest atom, of Si, moved 0.44 Å; less sure, for charge in r²SCAN's own bands)", "another pair of endings ties with the first, in this ranking or in the potential's alone, so its values could have come first"], "bonding": "shortest distance across 2.06 Å (Ta–O, the film's atom first); contacts within 1.17 times their covalent radii and 0.7 Å of both atoms' shortest: Ta–O 15.0 per nm² at 2.06–2.45 Å, Si–Ta 1.9 per nm² at 2.61 Å", "structure": {"cell_A": [[4.838, 5.511, 0.0], [-4.838, 5.511, 0.0], [0.0, 0.0, 44.8]], "symbols": "O O Ta Ta O O O O O O Ta Ta O O O O Ta Ta O O O O O O Ta Ta O O O O Ta Ta O O O O O O Ta Ta O O O O Ta Ta O O O O O O Ta Ta O O O O Ta Ta O O O O O O Ta Ta O O O O Ta Ta O O O O O O Ta Ta O O Si Ta Ta Si Ta Si Ta Ta Si Ta Ta Si Ta Si Ta Ta Si Ta Ta Si Ta Si Ta Ta Si Ta Ta Si Ta Si Ta Ta Si Ta Ta Si Ta Si Ta Ta Si Ta Ta Si Ta Si Ta Ta", "substrate_atoms": 84, "positions_from_the_learned_potential_A": [[0.14, 5.14, 6.68], [-0.15, 7.9, 6.68], [1.07, 3.65, 7.49], [-1.08, 6.4, 7.49], [-2.57, 7.63, 7.49], [2.56, 4.88, 7.49], [-0.5, 6.5, 9.28], [0.49, 3.74, 9.28], [-2.14, 8.37, 10.62], [-2.7, 5.62, 10.62], [-1.19, 6.85, 11.01], [1.2, 4.09, 11.02], [-0.35, 10.56, 11.83], [0.35, 2.29, 11.83], [-2.07, 6.73, 12.93], [2.07, 3.98, 12.93], [3.61, 4.94, 13.75], [1.23, 2.19, 13.75], [-0.27, 8.93, 14.14], [0.27, 0.66, 14.14], [1.96, 2.55, 15.48], [2.88, 5.3, 15.48], [0.27, 4.44, 16.83], [-0.27, 7.19, 16.83], [1.23, 2.91, 17.21], [-1.23, 5.66, 17.21], [-2.77, 6.63, 18.03], [2.77, 3.88, 18.03], [0.33, 2.75, 19.12], [-0.32, 5.6, 19.12], [-3.66, 6.52, 19.97], [-1.18, 9.25, 19.89], [2.22, 5.01, 20.36], [-2.12, 7.76, 20.39], [-0.34, 9.57, 21.66], [0.52, 1.42, 21.75], [-2.04, 6.01, 22.9], [-1.8, 8.33, 23.84], [-0.67, 9.89, 23.44], [1.36, 1.85, 23.44], [0.48, 8.61, 24.56], [0.22, 6.1, 24.59], [0.14, 10.65, 6.68], [-0.15, 2.39, 6.68], [1.07, 9.16, 7.49], [3.75, 6.4, 7.49], [2.27, 7.63, 7.49], [-2.28, 4.88, 7.49], [-0.5, 0.99, 9.28], [0.49, 9.25, 9.28], [-2.14, 2.86, 10.62], [2.14, 5.62, 10.62], [3.64, 6.85, 11.01], [1.2, 9.61, 11.02], [-0.35, 5.05, 11.83], [0.35, 7.8, 11.83], [2.77, 6.73, 12.93], [-2.77, 3.98, 12.93], [-1.23, 4.94, 13.75], [1.23, 7.7, 13.75], [-0.27, 3.41, 14.14], [0.27, 6.17, 14.14], [1.96, 8.06, 15.48], [-1.96, 5.3, 15.48], [0.27, 9.95, 16.83], [-0.27, 1.68, 16.83], [1.23, 8.42, 17.21], [3.61, 5.66, 17.21], [2.07, 6.63, 18.03], [-2.07, 3.88, 18.03], [0.37, 8.29, 19.18], [4.5, 5.55, 19.16], [1.2, 6.48, 19.98], [-1.26, 3.7, 19.84], [-2.68, 5.0, 20.33], [2.66, 7.73, 20.44], [-0.21, 4.23, 21.3], [0.65, 6.7, 21.96], [2.79, 5.63, 23.4], [-1.83, 3.23, 23.37], [-0.38, 5.3, 22.83], [1.96, 7.31, 23.99], [0.6, 3.69, 23.61], [-4.21, 5.61, 24.18], [-0.08, 5.27, 38.12], [-2.61, 5.71, 37.86], [1.58, 3.34, 37.98], [1.42, 8.75, 37.95], [2.24, 6.24, 37.55], [-0.09, 1.29, 37.63], [-0.75, 7.59, 37.08], [-1.22, 3.42, 36.53], [3.02, 4.18, 35.94], [0.69, 10.21, 35.76], [1.42, 2.21, 35.67], [1.44, 7.75, 35.62], [0.71, 5.24, 35.42], [-1.82, 5.67, 35.22], [3.57, 6.49, 34.83], [-0.7, 7.81, 34.13], [-0.14, 3.1, 33.75], [-2.65, 3.58, 33.49], [-3.38, 6.6, 33.35], [1.45, 6.6, 33.33], [2.18, 4.1, 33.2], [-0.14, 10.09, 32.95], [-0.68, 5.36, 32.55], [3.58, 6.69, 31.86], [-1.79, 7.48, 31.46], [0.73, 7.95, 31.2], [-3.4, 5.46, 31.06], [1.46, 5.46, 31.06], [0.73, 2.96, 30.9], [-1.79, 3.45, 30.65], [3.6, 4.23, 30.28], [-0.67, 5.58, 29.56], [-0.14, 0.84, 29.18], [2.17, 6.84, 28.95], [-3.37, 4.34, 28.75], [1.47, 4.34, 28.79], [-2.66, 7.35, 28.63], [-0.13, 7.81, 28.34], [-0.66, 3.11, 28.01], [3.61, 4.45, 27.34], [-1.8, 5.23, 26.88], [0.73, 5.68, 26.65], [1.43, 8.68, 26.42], [1.52, 3.25, 26.48], [-4.07, 6.28, 26.18], [3.09, 6.73, 26.34], [-1.17, 7.57, 25.73], [-0.7, 3.21, 25.14]], "relaxed_positions_A": [[0.14, 5.14, 6.68], [-0.15, 7.9, 6.68], [1.07, 3.65, 7.49], [-1.08, 6.4, 7.49], [-2.57, 7.63, 7.49], [2.56, 4.88, 7.49], [-0.5, 6.5, 9.28], [0.49, 3.74, 9.28], [-2.14, 8.37, 10.62], [-2.7, 5.62, 10.62], [-1.19, 6.85, 11.01], [1.2, 4.09, 11.02], [-0.35, 10.56, 11.83], [0.35, 2.29, 11.83], [-2.07, 6.73, 12.93], [2.07, 3.98, 12.93], [3.61, 4.94, 13.75], [1.23, 2.19, 13.75], [-0.27, 8.93, 14.14], [0.27, 0.66, 14.14], [1.96, 2.55, 15.48], [2.88, 5.3, 15.48], [0.27, 4.44, 16.83], [-0.27, 7.19, 16.83], [1.23, 2.91, 17.21], [-1.23, 5.66, 17.21], [-2.77, 6.63, 18.03], [2.77, 3.88, 18.03], [0.32, 2.76, 19.1], [-0.33, 5.6, 19.1], [-3.66, 6.56, 20.0], [-1.17, 9.29, 19.92], [2.21, 5.02, 20.35], [-2.13, 7.79, 20.38], [-0.33, 9.6, 21.66], [0.53, 1.45, 21.75], [-2.06, 6.08, 22.84], [-1.78, 8.37, 23.84], [-0.64, 9.93, 23.47], [1.4, 1.88, 23.47], [0.5, 8.67, 24.58], [0.29, 6.13, 24.53], [0.14, 10.65, 6.68], [-0.15, 2.39, 6.68], [1.07, 9.16, 7.49], [3.75, 6.4, 7.49], [2.27, 7.63, 7.49], [-2.28, 4.88, 7.49], [-0.5, 0.99, 9.28], [0.49, 9.25, 9.28], [-2.14, 2.86, 10.62], [2.14, 5.62, 10.62], [3.64, 6.85, 11.01], [1.2, 9.61, 11.02], [-0.35, 5.05, 11.83], [0.35, 7.8, 11.83], [2.77, 6.73, 12.93], [-2.77, 3.98, 12.93], [-1.23, 4.94, 13.75], [1.23, 7.7, 13.75], [-0.27, 3.41, 14.14], [0.27, 6.17, 14.14], [1.96, 8.06, 15.48], [-1.96, 5.3, 15.48], [0.27, 9.95, 16.83], [-0.27, 1.68, 16.83], [1.23, 8.42, 17.21], [3.61, 5.66, 17.21], [2.07, 6.63, 18.03], [-2.07, 3.88, 18.03], [0.37, 8.3, 19.16], [4.51, 5.56, 19.15], [1.15, 6.5, 20.06], [-1.27, 3.72, 19.86], [-2.69, 5.02, 20.33], [2.63, 7.75, 20.46], [-0.23, 4.19, 21.32], [0.54, 6.63, 21.89], [2.88, 5.73, 23.39], [-1.82, 3.41, 23.5], [-0.47, 5.2, 22.89], [2.0, 7.34, 24.13], [0.64, 3.66, 23.62], [-4.21, 5.68, 24.21], [-0.05, 5.39, 38.22], [-2.59, 5.83, 37.96], [1.6, 3.46, 38.08], [1.44, 8.87, 38.05], [2.27, 6.35, 37.64], [-0.07, 1.41, 37.73], [-0.73, 7.71, 37.17], [-1.2, 3.53, 36.62], [3.04, 4.3, 36.04], [0.71, 10.33, 35.86], [1.44, 2.33, 35.76], [1.47, 7.86, 35.71], [0.73, 5.35, 35.52], [-1.79, 5.78, 35.32], [3.59, 6.61, 34.93], [-0.68, 7.92, 34.22], [-0.12, 3.21, 33.85], [-2.63, 3.69, 33.59], [-3.36, 6.72, 33.45], [1.48, 6.72, 33.43], [2.2, 4.22, 33.3], [-0.12, 10.21, 33.05], [-0.65, 5.48, 32.64], [3.61, 6.81, 31.96], [-1.76, 7.59, 31.55], [0.75, 8.07, 31.3], [-3.37, 5.58, 31.15], [1.48, 5.57, 31.15], [0.75, 3.08, 31.0], [-1.77, 3.56, 30.73], [3.6, 4.33, 30.33], [-0.65, 5.69, 29.67], [-0.13, 0.95, 29.28], [2.19, 6.95, 29.02], [-3.36, 4.44, 28.83], [1.47, 4.44, 28.85], [-2.65, 7.45, 28.69], [-0.13, 7.94, 28.46], [-0.67, 3.21, 28.11], [3.62, 4.54, 27.4], [-1.77, 5.33, 26.95], [0.77, 5.79, 26.65], [1.42, 8.77, 26.49], [1.54, 3.3, 26.55], [-4.01, 6.35, 26.2], [3.13, 6.86, 26.43], [-1.14, 7.68, 25.77], [-0.72, 3.36, 25.24]], "largest_force_eV_per_A": 0.031}, "notes_on_the_results": {"warnings": ["The joined cell has rearranged, moving an atom of O in Ta₂O₅ by 1.5 Å, and another search could end elsewhere."]}, "run_times": ["structure search with the learned potential PET-MAD and D3 (132 atoms): 554 s on 16 vCPUs (AMD EPYC).", "r²SCAN+rVV10 potentials and edges of a bulk crystal in our DFT code (14 atoms): 9 s on 16 vCPUs (Intel Xeon).", "HSE06 band edges of a bulk crystal in our DFT code (14 atoms): 10 s on 16 vCPUs (AMD EPYC).", "r²SCAN+rVV10 relaxation of a slab in our DFT code, 7 runs (48 to 132 atoms): 42 to 572 s each on 16 vCPUs (Intel Xeon).", "r²SCAN+rVV10 single point of a slab in our DFT code, 3 runs (132 atoms): 230 to 338 s each on 60 vCPUs (Intel Xeon).", "r²SCAN+rVV10 single point of a slab in our DFT code, 4 runs (48 to 84 atoms): 94 to 132 s each on 16 vCPUs (Intel Xeon)."]}